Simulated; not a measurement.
{"property": "ideal shear strength", "host": "Ti2AlN", "host_structure": "MAX-phase", "load": "shear on (0 0 0 1) along [2 -1 -1 0]", "series": ["Ideal strengths of MAX-phase Ti2AlN", "The ideal strength of MAX-phase crystals in shear on (0 0 0 1) along [2 -1 -1 0]"], "definition": "The crystal's (0 0 0 1) planes, whose normal is z, are sheared evenly towards [2 -1 -1 0], which is x, with its atoms and the other five stresses relaxed. The ideal strength is the first peak of the true stress against the engineering strain, along a path that keeps the cell's periodicity and the symmetry that the load leaves. It is an upper bound for a crystal with no defects, and real ones usually fail far below it.", "method": "r²SCAN, PBEsol and RPBE each relaxed the crystal and followed its own path, in VASP 6.6.1 (a patched build), in a cell of 8 atoms with 1,024 k-points and Methfessel–Paxton smearing of 0.2 eV. All values are from plane waves to 600 eV and the PAW datasets Ti_sv_GW, Al and N_GW_new. Stresses were corrected for the basis's Pulay stress. An optimiser of ours relaxed whatever the load's symmetry leaves free, until what was left should change the stress by about 1% or 0.02 GPa, though a point, even the peak, can be some 6% high where the crystal is about to give way. The highest point was then nudged, within that symmetry, and relaxed again more tightly. A fall of under 2% or 0.12 GPa isn't counted as a peak. The peak is the highest calculated point, so its strain can be off by half a step, and its stress can be about 2% low. The runs had no spin, and at the highest stress a start from parallel moments found no lower state. r²SCAN's path was tested near its highest stress, and further back if it was unstable there. The test took the phonons by finite displacements (Phonopy), at the 3 wavevectors of a supercell of 24 atoms with 192 k-points, and long waves in every direction from the elastic constants under that stress. It misses instabilities at other wavevectors, and any that has healed by that strain. Wavevectors are in the conventional cell's reciprocal vectors. There is no spin–orbit coupling, zero-point motion or temperature.", "known_errors": "On the cases calculated so far, the main method missed its check against published measurements, most of them taken from abstracts or at second hand: a crystal's lowest limit in shear differed from the stress at an indenter's first pop-in by 38% (1.9 GPa) at the median of 22 crystals, and was the higher in 12, and the order was right in 83% of the pairs whose measurements differ by over 30%. In a sample of cases, a finer k-mesh with less smearing moved most peaks by under 1%, but several metals' by up to 7%. Where a curve pauses, the mesh can also decide whether that pause counts as the first peak, and so change the value severalfold. Single points in a second code, our DFT code, on the same structures gave most peak stresses within 2%, and all over 1 GPa within 6%. A metal's first slope is less certain than its peak. ", "peak_stress_GPa": {"r2SCAN": 14.5, "PBEsol": 13.6, "RPBE": 12.6}, "agreement": "The methods span 1.9 GPa, or 14% of their mean size.", "strain_at_the_peak_percent": {"r2SCAN": 15.4, "PBEsol": 15.1, "RPBE": 15.2}, "how_the_path_ends": {"r2SCAN, PBEsol and RPBE": "The stress passes through a smooth peak."}, "earlier_instability": "In r²SCAN no tested phonon or long wave is clearly unstable at a strain of 14.0%, where the stress is 99% of its highest.", "peak_stress_over_modulus_under_this_load_r2SCAN": 0.104, "unstrained_crystal": {"space_group": "P6_3/mmc (194)", "conventional_cell_to_which_the_indices_refer": {"r2SCAN": {"a_ang": 2.976, "c_ang": 13.617, "gamma": 120.0}, "PBEsol": {"a_ang": 2.964, "c_ang": 13.541, "gamma": 120.0}, "RPBE": {"a_ang": 3.012, "c_ang": 13.735, "gamma": 120.0}}, "modulus_under_this_load_from_the_elastic_constants_r2SCAN_GPa": 139, "the_same_from_a_parabola_through_the_path's_first_three_points_r2SCAN_GPa": 139, "structure_r2SCAN": {"cell_ang": [[2.976, 0.0, 0.0], [-1.488, 2.577, 0.0], [0.0, 0.0, 13.617]], "atoms_ang": ["Ti 0.000 1.718 7.974", "Ti 1.488 0.859 1.165", "Ti 1.488 0.859 5.643", "Ti 0.000 1.718 12.452", "Al 0.000 1.718 3.404", "Al 1.488 0.859 10.213", "N 0.000 0.000 0.000", "N 0.000 0.000 6.808"]}}, "path_r2SCAN": {"columns": ["strain_percent", "stress_GPa", "energy_meV_per_atom", "volume_change_percent", "strain_along_z_percent", "the_Ti–Al_bond_that_stretches_most_ang"], "rows": ["0.0 | 0.0 | 0.0 | 0.0 | 0.0 | 2.822", "1.4 | 1.93 | 1.1 | 0.0 | 0.0 | 2.843", "3.5 | 4.77 | 6.9 | 0.1 | 0.1 | 2.878", "7.0 | 9.05 | 26.8 | 0.4 | 0.6 | 2.948", "10.5 | 12.4 | 57.8 | 0.8 | 1.2 | 3.032", "12.2 | 13.5 | 76.4 | 1.1 | 1.5 | 3.08", "14.0 | 14.3 | 96.3 | 1.4 | 1.9 | 3.131", "15.4 | 14.5 | 112.9 | 1.6 | 2.2 | 3.176", "17.5 | 14.1 | 137.7 | 2.0 | 2.6 | 3.248", "21.0 | 7.47 | 171.4 | 2.5 | 3.2 | 3.41"]}, "tests_of_stability_r2SCAN": {"columns": ["strain_percent", "lowest_phonon", "stiffness_of_the_softest_long_wave_GPa"], "rows": ["14.0 | 1.25 THz at Γ | 28.0"]}, "path_PBEsol_strain_percent_and_stress_GPa": "0.0 0.0; 1.4 1.89; 3.5 4.64; 7.0 8.78; 10.5 11.9; 12.2 13.0; 14.0 13.6; 15.1 13.6; 15.8 13.6; 16.6 13.4; 17.5 13.0", "path_RPBE_strain_percent_and_stress_GPa": "0.0 0.0; 1.4 1.71; 3.5 4.2; 7.0 7.95; 10.5 10.8; 12.2 11.8; 14.0 12.5; 15.2 12.6; 17.5 12.1", "at_the_highest_stress_r2SCAN": {"space_group": "C2/c (15)", "stresses_xx_yy_zz_yz_xz_xy_GPa_tension_positive": [0.0, 0.0, 0.01, 0.0, 14.5, 0.0], "bonds_in_the_cell_with_their_lengths_unstrained_and_here_ang": ["4 Ti–Al: 2.82 to 3.18", "4 Ti–N: 2.08 to 2.13", "4 Ti–Al: 2.82 to 2.82", "4 Ti–N: 2.08 to 2.08", "4 Al–Al: 2.98 to 2.98", "2 Al–Al: 2.98 to 2.95", "4 Ti–N: 2.08 to 2.02", "4 Ti–Al: 2.82 to 2.72"], "structure": {"cell_ang": [[2.953, 0.0, 0.0], [-1.476, 2.583, 0.0], [2.097, 0.0, 13.916]], "atoms_ang": ["Ti 1.121 1.720 8.129", "Ti 1.549 0.863 1.171", "Ti 2.453 0.863 5.787", "Ti 2.025 1.720 12.745", "Al 0.524 1.885 3.479", "Al 3.049 0.698 10.437", "N 0.000 0.000 0.000", "N 1.049 0.000 6.958"]}}, "run_times": ["r²SCAN relaxation of the crystal, in VASP (8 atoms): 540 s on 32 vCPUs (AMD EPYC).", "r²SCAN relaxations along the path, in VASP, 3 runs (8 atoms): 980 to 1,659 s each on 32 vCPUs (AMD EPYC, Intel Xeon).", "r²SCAN single point at the peak, and a trial of moments, in VASP (8 atoms): 541 s on 32 vCPUs (Intel Xeon).", "r²SCAN phonons and stiffness of the unstrained crystal, in VASP (32 atoms): 13,838 s on 32 vCPUs (AMD EPYC).", "r²SCAN phonons and stiffness of the strained crystal, in VASP (24 atoms): 22,713 s on 32 vCPUs (Intel Xeon).", "PBEsol relaxation of the crystal, in VASP (8 atoms): 141 s on 32 vCPUs (AMD EPYC).", "PBEsol relaxations along the path, in VASP, 2 runs (8 atoms): 270 to 1,243 s each on 32 vCPUs (AMD EPYC).", "RPBE relaxation of the crystal, in VASP (8 atoms): 120 s on 32 vCPUs (AMD EPYC).", "RPBE relaxations along the path, in VASP (8 atoms): 1,439 s on 32 vCPUs (Intel Xeon)."]}